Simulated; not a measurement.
{"material": "Fm-3m NiSi₂(111) on P-3m1 CaZn₂As₂(0001)", "family": "metals on semiconductors and insulators", "design": {"substrate": "CaZn2As2", "film": "NiSi2", "fit": 1}, "method": "One abrupt interface between two stoichiometric slabs in vacuum, at 0 K, with the film strained to the substrate. Indices are on the axes of each space group's standard setting. Each crystal was relaxed beforehand in r²SCAN+rVV10 in VASP. The learned potential PET-MAD ranked its faces and endings, and with D3 chose the arrangement, and but for magnetic metals and some other magnets set the film's thinning and inner displacements and each slab's far face, which DFT holds as they are. r²SCAN+rVV10 in our DFT code (PAW, 480 eV, dipole correction) relaxed up to 6 Å on each side of the interface, and the same atoms of each slab alone, for up to three pairs of endings. The values are those of the pair with the highest work of separation less the cost of its two cuts, which is the potential's less what the bare slabs gain in DFT. Band edges are those of the unstrained bulk crystals in HSE06, plus any spin–orbit shift from r²SCAN in VASP, lined up by the atoms' potentials in each slab's middle, and followed to the interface along any field there.", "check_against_measurements": {"summary": "The barriers were compared with published measurements on 249 pairs, whatever face was measured and with a pair's two barriers related by its measured gap, and were 0.45 eV off for electrons and 0.53 for holes (root mean square), with the largest misses on wide gaps. Their differences between two substrates under one metal beat predicting none, though for electrons only narrowly without the gaps of over 5 eV, but those between two metals on one substrate didn't: they were 0.44 eV off against 0.38, though 70% of those measured at 0.2 eV or more had the right sign. The works were compared with those of 62 pairs, mostly from liquid drops on ceramics or glass and then raised by 28% (the median by which the solid metals' calculated surface energies exceed their liquids' measured surface tensions), and were 0.76 J/m² too high on average, most of all on nitrides, SiC and diamond, and their differences were worse than predicting none (1.04 against 0.54 J/m²). The dipole is unchecked. Where two metals' barriers were calculated to differ by 0.65 eV or more, the measured difference was typically a third of that, so a ranking of metals is the calculation's, and may not hold in real contacts. The 25 electron barriers that were calculated at 0.6 eV or less, with 1.5 eV or more for holes, were 0.5 eV too low on average. About a fifth of the library was added after this comparison: most of its magnets, ordered alloys and semimetals, every crystal of over 24 atoms, and those with Pr, Nd or a noble gas. Eleven electron barriers with those metals, seven of them Cr's, were then 0.77 eV off, or 0.43 without Cr on BN, which was 2.2 eV too low. Three more were stopped unfinished.", "properties": {"electron barrier": {"bar": "missed, with an error in a change of substrate of 0.63 eV, against a bar of 0.40 and 1.31 for predicting no change", "least_change_taken_as_resolved": "0.65 eV"}, "hole barrier": {"bar": "missed, with an error in a change of substrate of 0.80 eV, against a bar of 0.40 and 1.71 for predicting no change", "least_change_taken_as_resolved": "0.8 eV"}}, "failed": {"a barrier's change between two metals on one substrate": "an error of 0.44 eV, against a bar of 0.40 and 0.38 for predicting no change", "work of separation": "an error in a change of 1.04 J/m², against a bar of 0.45 and 0.54 for predicting no change"}}, "known_limit": "Against measurements of liquid metals on crystals with a gap, this method's works of separation did worse than predicting no change. They are those of ideal, clean faces, and can be many times the measured ones, above all on diamond, SiC and nitrides.", "warnings": ["Nothing tests how far the two crystals would react in time, or whether this interface could be grown. Other faces, endings or oxygen contents can give very different values."], "substrate": {"formula": "CaZn2As2", "space_group": "P-3m1", "lattice_lengths_A": [4.134, 4.134, 6.963], "face": "(0001)", "cells_in_the_ending": 1, "outer_planes_before_relaxing": "Zn, As at 0.8 Å, Ca at 2.6 Å", "on_the_relaxed_bare_face": "each element's outermost atom lies at a depth of 0.0 Å for Zn, 0.4 Å for As and 2.3 Å for Ca", "hse06_gap_eV": 1.21, "r2scan_rvv10_gap_without_spin_orbit_coupling_eV": 0.89, "spin_orbit_coupling_included": true, "bare_ionisation_energy_eV": 4.57, "bare_electron_affinity_eV": 3.36}, "film": {"formula": "NiSi2", "space_group": "Fm-3m", "lattice_lengths_A": [5.375, 5.375, 5.375], "face": "(111)", "cells_in_the_ending": 1, "outer_planes_before_relaxing": "Si, Ni at 0.8 Å, Si at 1.6 Å", "on_the_relaxed_bare_face": "each element's outermost atom lies at a depth of 0.0 Å for Si and 0.8 Å for Ni", "note": "The lattice lengths are the unstrained crystal's, and the bare levels the strained film's.", "bare_work_function_eV": 4.41}, "fit": "9 cells of NiSi₂(111) on 7 of CaZn₂As₂(0001), with [01-1] along [5-4-10], in 103.6 Å² and 248 atoms; the film is strained by −4.1% and −4.1% in the plane and +3.6% along its normal", "values": {"electron_barrier_eV": 1.03, "hole_barrier_eV": 0.18, "work_of_separation_J_per_m2": 1.16, "shortest_distance_across_A": 2.38, "interface_dipole_eV": 0.03}, "standard_errors": {}, "definitions": {"electron_barrier_eV": "The substrate's conduction edge less the Fermi level.", "hole_barrier_eV": "The Fermi level less the substrate's valence edge.", "work_of_separation_J_per_m2": "The energy to part the interface into two relaxed slabs, with the film still strained.", "shortest_distance_across_A": "The shortest distance between an atom of the substrate and one of the film.", "interface_dipole_eV": "How far joining raises the film's levels against the substrate's, from where a common vacuum level puts them."}, "search": ["the learned potential PET-MAD, with D3's dispersion, relaxed 32 placings, and has a work of separation of 1.24 J/m² for this one", "CaZn₂As₂ ends, before relaxing and in one cell of its face, in Zn, As at 0.8 Å, Ca at 2.6 Å", "NiSi₂ ends, before relaxing and in one cell of its face, in Si, Ni at 0.8 Å, Si at 1.6 Å"], "other_endings": [], "bonding": "shortest distance across 2.38 Å (Si–Zn, the film's atom first); contacts within 1.17 times their covalent radii and 0.7 Å of both atoms' shortest: Si–Zn 8.7 per nm² at 2.38–2.68 Å, Si–As 2.9 per nm² at 2.53–2.56 Å, Ni–Zn 2.9 per nm² at 2.55–2.72 Å", "structure": {"cell_A": [[-2.067, 10.739, 0.0], [-8.267, -7.16, 0.0], [0.0, 0.0, 53.76]], "symbols": "Zn As Ca As Zn Zn As Ca As Zn Zn As Ca As Zn Zn As Ca As Zn Zn As Ca As Zn Zn As Ca As Zn Zn As Ca As Zn Zn As Ca As Zn Zn As Ca As Zn Zn As Ca As Zn Zn As Ca As Zn Zn As Ca As Zn Zn As Ca As Zn Zn As Ca As Zn Zn As Ca As Zn Zn As Ca As Zn Zn As Ca As Zn Zn As Ca As Zn Zn As Ca As Zn Zn As Ca As Zn Zn As Ca As Zn Zn As Ca As Zn Zn As Ca As Zn Zn As Ca As Zn Zn As Ca As Zn Zn As Ca As Zn Zn As Ca As Zn Zn As Ca As Zn Si Ni Si Si Ni Si Si Ni Si Si Ni Si Si Ni Si Si Ni Si Si Ni Si Si Ni Si Si Ni Si Si Ni Si Si Ni Si Si Ni Si Si Ni Si Si Ni Si Si Ni Si Si Ni Si Si Ni Si Si Ni Si Si Ni Si Si Ni Si Si Ni Si Si Ni Si Si Ni Si Si Ni Si Si Ni Si Si Ni Si Si Ni Si Si Ni Si Si Ni Si Si Ni Si Si Ni Si Si Ni Si Si Ni Si Si Ni Si Si Ni Si Si Ni Si", "substrate_atoms": 140, "positions_from_the_learned_potential_A": [[-4.13, -2.39, 7.38], [-6.2, -1.19, 7.75], [-6.2, -3.57, 9.69], [-4.13, -2.39, 11.49], [-6.2, -1.19, 12.26], [-4.13, -2.39, 14.07], [-6.2, -1.19, 14.85], [-6.2, -3.58, 16.65], [-4.13, -2.39, 18.45], [-6.2, -1.19, 19.22], [-4.13, -2.39, 21.04], [-6.2, -1.19, 21.81], [-6.2, -3.58, 23.61], [-4.13, -2.39, 25.41], [-6.2, -1.19, 26.18], [-4.13, -2.39, 28.0], [-6.23, -1.19, 28.77], [-6.22, -3.62, 30.5], [-4.2, -2.32, 32.07], [-6.17, -1.78, 33.41], [-6.2, 1.19, 7.38], [-8.27, 2.39, 7.75], [-8.26, 0.0, 9.69], [-6.2, 1.19, 11.49], [-8.27, 2.39, 12.26], [-6.2, 1.19, 14.07], [-8.27, 2.39, 14.85], [-8.27, 0.0, 16.65], [-6.2, 1.19, 18.45], [-8.27, 2.39, 19.22], [-6.2, 1.19, 21.04], [-8.27, 2.39, 21.81], [-8.27, 0.0, 23.61], [-6.2, 1.19, 25.41], [-8.27, 2.39, 26.18], [-6.2, 1.19, 28.0], [-8.25, 2.36, 28.79], [-8.24, -0.02, 30.73], [-6.08, 1.03, 32.61], [-7.89, 2.53, 33.35], [-2.07, 1.19, 7.38], [-4.14, 2.39, 7.75], [-4.13, 0.0, 9.69], [-2.07, 1.19, 11.49], [-4.13, 2.39, 12.26], [-2.07, 1.19, 14.07], [-4.13, 2.39, 14.85], [-4.13, 0.0, 16.65], [-2.07, 1.19, 18.45], [-4.13, 2.39, 19.22], [-2.07, 1.19, 21.04], [-4.13, 2.39, 21.81], [-4.13, 0.0, 23.61], [-2.07, 1.19, 25.41], [-4.13, 2.39, 26.18], [-2.07, 1.19, 28.0], [-4.14, 2.4, 28.76], [-4.15, 0.02, 30.47], [-2.09, 1.17, 32.09], [-4.02, 2.42, 33.0], [-4.13, 4.77, 7.38], [-6.2, 5.97, 7.75], [-6.2, 3.58, 9.69], [-4.13, 4.77, 11.49], [-6.2, 5.97, 12.26], [-4.13, 4.77, 14.07], [-6.2, 5.97, 14.85], [-6.2, 3.58, 16.65], [-4.13, 4.77, 18.45], [-6.2, 5.97, 19.22], [-4.13, 4.77, 21.04], [-6.2, 5.97, 21.81], [-6.2, 3.58, 23.61], [-4.13, 4.77, 25.41], [-6.2, 5.97, 26.18], [-4.13, 4.77, 28.0], [-6.19, 5.96, 28.75], [-6.19, 3.59, 30.61], [-4.21, 4.96, 32.62], [-6.45, 6.19, 33.06], [-8.27, 4.77, 7.38], [-8.27, -4.77, 7.75], [-8.26, -7.15, 9.69], [-8.27, 4.77, 11.49], [-8.27, -4.77, 12.26], [-8.27, 4.77, 14.07], [-8.27, -4.77, 14.85], [0.0, 0.0, 16.65], [-8.27, 4.77, 18.45], [-8.27, -4.77, 19.22], [-8.27, 4.77, 21.04], [-8.27, -4.77, 21.81], [0.0, 0.0, 23.61], [-8.27, 4.77, 25.41], [-8.27, -4.77, 26.18], [-8.27, 4.77, 28.0], [-8.28, -4.77, 28.74], [-10.32, 3.58, 30.5], [-8.25, 4.72, 32.2], [-8.33, -5.07, 33.03], [-8.27, -2.39, 7.38], [-2.07, 5.97, 7.75], [-2.06, 3.58, 9.69], [-8.27, -2.39, 11.49], [-2.07, 5.97, 12.26], [-8.27, -2.39, 14.07], [-2.07, 5.97, 14.85], [-2.07, 3.58, 16.65], [-8.27, -2.39, 18.45], [-2.07, 5.97, 19.22], [-8.27, -2.39, 21.04], [-2.07, 5.97, 21.81], [-2.07, 3.58, 23.61], [-8.27, -2.39, 25.41], [-2.07, 5.97, 26.18], [-8.27, -2.39, 28.0], [-2.06, 5.98, 28.81], [-2.09, 3.59, 30.58], [-8.39, -2.52, 32.61], [-2.11, 6.15, 33.37], [-2.07, 8.35, 7.38], [-2.07, -1.19, 7.75], [-4.13, 7.16, 9.69], [-2.07, 8.35, 11.49], [-2.07, -1.19, 12.26], [-2.07, 8.35, 14.07], [-2.07, -1.19, 14.85], [-4.13, 7.16, 16.65], [-2.07, 8.35, 18.45], [-2.07, -1.19, 19.22], [-2.07, 8.35, 21.04], [-2.07, -1.19, 21.81], [-4.13, 7.16, 23.61], [-2.07, 8.35, 25.41], [-2.07, -1.19, 26.18], [-2.07, 8.35, 28.0], [-2.06, -1.2, 28.74], [-4.15, 7.17, 30.6], [-1.98, 8.5, 32.61], [-2.22, -1.11, 32.94], [-8.21, -0.34, 46.38], [-6.83, -1.93, 45.56], [-6.14, 0.05, 44.76], [-6.83, -1.94, 43.25], [-6.14, 0.05, 42.38], [-8.21, -0.35, 41.55], [-6.15, 0.03, 40.04], [-8.21, -0.36, 39.17], [-6.81, -1.91, 38.27], [-8.21, -0.36, 36.7], [-6.75, -1.88, 35.9], [-6.06, 0.22, 35.01], [-3.39, 8.01, 46.38], [-2.01, 6.42, 45.56], [-9.59, 1.25, 44.76], [-2.01, 6.42, 43.25], [-9.59, 1.24, 42.38], [-3.38, 8.01, 41.55], [-9.57, 1.23, 40.05], [-3.36, 7.99, 39.23], [-1.99, 6.41, 38.27], [-3.33, 8.01, 36.82], [-2.02, 6.38, 35.9], [-9.72, 1.32, 35.05], [-4.76, -1.54, 46.38], [-5.45, 7.61, 45.56], [-2.7, -1.14, 44.76], [-5.45, 7.61, 43.25], [-2.7, -1.14, 42.38], [-4.76, -1.54, 41.55], [-2.69, -1.15, 40.04], [-4.76, -1.57, 39.22], [-5.42, 7.59, 38.37], [-4.7, -1.61, 36.81], [-5.36, 7.52, 36.1], [-2.67, -1.14, 35.25], [-8.9, 3.24, 46.38], [-7.52, 1.64, 45.56], [-6.83, 3.63, 44.76], [-7.52, 1.64, 43.25], [-6.83, 3.63, 42.38], [-8.9, 3.23, 41.55], [-6.83, 3.63, 40.06], [-8.89, 3.23, 39.26], [-7.55, 1.63, 38.3], [-8.89, 3.26, 36.89], [-7.61, 1.65, 35.95], [-6.88, 3.73, 35.3], [-2.01, 0.85, 46.38], [-2.7, 10.0, 45.56], [-8.21, -5.91, 44.76], [-2.7, 9.99, 43.25], [-8.21, -5.92, 42.38], [-2.01, 0.85, 41.55], [-8.21, -5.9, 40.04], [-2.01, 0.86, 39.24], [-2.69, 10.0, 38.41], [-2.01, 0.88, 36.83], [-2.67, 10.03, 36.18], [-8.19, -5.88, 35.28], [-5.45, 2.04, 46.38], [-4.07, 0.45, 45.56], [-3.39, 2.44, 44.76], [-4.07, 0.45, 43.25], [-3.38, 2.44, 42.38], [-5.45, 2.04, 41.55], [-3.4, 2.44, 40.04], [-5.48, 2.02, 39.23], [-4.09, 0.44, 38.4], [-5.52, 2.01, 36.83], [-4.1, 0.42, 36.16], [-3.41, 2.43, 35.28], [-7.52, -3.92, 46.38], [-8.21, 5.22, 45.56], [-5.45, -3.53, 44.76], [-8.21, 5.22, 43.25], [-5.45, -3.53, 42.38], [-7.52, -3.93, 41.55], [-5.46, -3.52, 40.06], [-7.52, -3.88, 39.23], [-8.21, 5.24, 38.47], [-7.51, -3.85, 36.83], [-8.22, 5.27, 36.27], [-5.37, -3.62, 35.21], [-2.7, 4.43, 46.38], [-1.32, 2.84, 45.56], [-8.9, -2.33, 44.76], [-1.32, 2.84, 43.25], [-8.9, -2.34, 42.38], [-2.7, 4.43, 41.55], [-8.9, -2.32, 40.05], [-2.7, 4.45, 39.23], [-1.32, 2.86, 38.39], [-2.75, 4.45, 36.83], [-1.33, 2.91, 36.14], [-8.84, -2.39, 35.07], [-6.14, 5.62, 46.38], [-4.76, 4.03, 45.56], [-4.07, 6.02, 44.76], [-4.76, 4.03, 43.25], [-4.07, 6.02, 42.38], [-6.14, 5.62, 41.55], [-4.06, 6.02, 40.06], [-6.14, 5.63, 39.29], [-4.78, 4.02, 38.43], [-6.15, 5.62, 36.95], [-4.83, 4.01, 36.21], [-4.15, 5.84, 35.06]], "relaxed_positions_A": [[-4.13, -2.39, 7.38], [-6.2, -1.19, 7.75], [-6.2, -3.57, 9.69], [-4.13, -2.39, 11.49], [-6.2, -1.19, 12.26], [-4.13, -2.39, 14.07], [-6.2, -1.19, 14.85], [-6.2, -3.58, 16.65], [-4.13, -2.39, 18.45], [-6.2, -1.19, 19.22], [-4.13, -2.39, 21.04], [-6.2, -1.19, 21.81], [-6.2, -3.58, 23.61], [-4.13, -2.39, 25.41], [-6.2, -1.19, 26.18], [-4.13, -2.39, 28.0], [-6.22, -1.2, 28.77], [-6.22, -3.63, 30.52], [-4.2, -2.37, 32.15], [-6.2, -1.7, 33.41], [-6.2, 1.19, 7.38], [-8.27, 2.39, 7.75], [-8.26, 0.0, 9.69], [-6.2, 1.19, 11.49], [-8.27, 2.39, 12.26], [-6.2, 1.19, 14.07], [-8.27, 2.39, 14.85], [-8.27, 0.0, 16.65], [-6.2, 1.19, 18.45], [-8.27, 2.39, 19.22], [-6.2, 1.19, 21.04], [-8.27, 2.39, 21.81], [-8.27, 0.0, 23.61], [-6.2, 1.19, 25.41], [-8.27, 2.39, 26.18], [-6.2, 1.19, 28.0], [-8.25, 2.36, 28.79], [-8.24, -0.03, 30.73], [-6.08, 1.03, 32.62], [-7.97, 2.44, 33.36], [-2.07, 1.19, 7.38], [-4.14, 2.39, 7.75], [-4.13, 0.0, 9.69], [-2.07, 1.19, 11.49], [-4.13, 2.39, 12.26], [-2.07, 1.19, 14.07], [-4.13, 2.39, 14.85], [-4.13, 0.0, 16.65], [-2.07, 1.19, 18.45], [-4.13, 2.39, 19.22], [-2.07, 1.19, 21.04], [-4.13, 2.39, 21.81], [-4.13, 0.0, 23.61], [-2.07, 1.19, 25.41], [-4.13, 2.39, 26.18], [-2.07, 1.19, 28.0], [-4.14, 2.39, 28.76], [-4.15, 0.0, 30.5], [-2.08, 1.16, 32.19], [-4.03, 2.45, 33.01], [-4.13, 4.77, 7.38], [-6.2, 5.97, 7.75], [-6.2, 3.58, 9.69], [-4.13, 4.77, 11.49], [-6.2, 5.97, 12.26], [-4.13, 4.77, 14.07], [-6.2, 5.97, 14.85], [-6.2, 3.58, 16.65], [-4.13, 4.77, 18.45], [-6.2, 5.97, 19.22], [-4.13, 4.77, 21.04], [-6.2, 5.97, 21.81], [-6.2, 3.58, 23.61], [-4.13, 4.77, 25.41], [-6.2, 5.97, 26.18], [-4.13, 4.77, 28.0], [-6.19, 5.96, 28.75], [-6.17, 3.58, 30.58], [-4.18, 4.92, 32.53], [-6.36, 6.1, 33.06], [-8.27, 4.77, 7.38], [-8.27, -4.77, 7.75], [-8.26, -7.15, 9.69], [-8.27, 4.77, 11.49], [-8.27, -4.77, 12.26], [-8.27, 4.77, 14.07], [-8.27, -4.77, 14.85], [0.0, 0.0, 16.65], [-8.27, 4.77, 18.45], [-8.27, -4.77, 19.22], [-8.27, 4.77, 21.04], [-8.27, -4.77, 21.81], [0.0, 0.0, 23.61], [-8.27, 4.77, 25.41], [-8.27, -4.77, 26.18], [-8.27, 4.77, 28.0], [-8.28, -4.77, 28.75], [-10.31, 3.56, 30.51], [-8.22, 4.68, 32.27], [-8.28, -5.06, 33.03], [-8.27, -2.39, 7.38], [-2.07, 5.97, 7.75], [-2.06, 3.58, 9.69], [-8.27, -2.39, 11.49], [-2.07, 5.97, 12.26], [-8.27, -2.39, 14.07], [-2.07, 5.97, 14.85], [-2.07, 3.58, 16.65], [-8.27, -2.39, 18.45], [-2.07, 5.97, 19.22], [-8.27, -2.39, 21.04], [-2.07, 5.97, 21.81], [-2.07, 3.58, 23.61], [-8.27, -2.39, 25.41], [-2.07, 5.97, 26.18], [-8.27, -2.39, 28.0], [-2.05, 5.97, 28.8], [-2.09, 3.59, 30.57], [-8.39, -2.53, 32.59], [-2.13, 6.1, 33.38], [-2.07, 8.35, 7.38], [-2.07, -1.19, 7.75], [-4.13, 7.16, 9.69], [-2.07, 8.35, 11.49], [-2.07, -1.19, 12.26], [-2.07, 8.35, 14.07], [-2.07, -1.19, 14.85], [-4.13, 7.16, 16.65], [-2.07, 8.35, 18.45], [-2.07, -1.19, 19.22], [-2.07, 8.35, 21.04], [-2.07, -1.19, 21.81], [-4.13, 7.16, 23.61], [-2.07, 8.35, 25.41], [-2.07, -1.19, 26.18], [-2.07, 8.35, 28.0], [-2.06, -1.2, 28.75], [-4.14, 7.16, 30.57], [-1.99, 8.45, 32.57], [-2.2, -1.17, 32.96], [-8.22, -0.33, 46.39], [-6.84, -1.92, 45.57], [-6.15, 0.07, 44.77], [-6.84, -1.92, 43.26], [-6.15, 0.06, 42.39], [-8.21, -0.33, 41.56], [-6.15, 0.05, 40.05], [-8.21, -0.34, 39.16], [-6.81, -1.89, 38.25], [-8.21, -0.34, 36.69], [-6.77, -1.88, 35.9], [-6.05, 0.22, 35.05], [-3.39, 8.02, 46.39], [-2.01, 6.43, 45.57], [-9.59, 1.26, 44.77], [-2.01, 6.43, 43.26], [-9.59, 1.26, 42.39], [-3.39, 8.02, 41.56], [-9.57, 1.24, 40.06], [-3.36, 8.0, 39.23], [-2.0, 6.42, 38.24], [-3.35, 8.01, 36.81], [-2.01, 6.4, 35.9], [-9.72, 1.33, 35.05], [-4.77, -1.52, 46.39], [-5.46, 7.62, 45.57], [-2.7, -1.13, 44.77], [-5.46, 7.62, 43.26], [-2.7, -1.13, 42.39], [-4.77, -1.53, 41.56], [-2.69, -1.13, 40.04], [-4.76, -1.55, 39.23], [-5.42, 7.61, 38.37], [-4.73, -1.56, 36.83], [-5.39, 7.57, 36.1], [-2.69, -1.11, 35.29], [-8.91, 3.25, 46.39], [-7.53, 1.66, 45.57], [-6.84, 3.65, 44.77], [-7.53, 1.65, 43.26], [-6.84, 3.64, 42.39], [-8.9, 3.25, 41.56], [-6.84, 3.64, 40.08], [-8.89, 3.24, 39.27], [-7.56, 1.65, 38.28], [-8.91, 3.27, 36.9], [-7.6, 1.67, 35.94], [-6.87, 3.74, 35.33], [-2.02, 0.86, 46.39], [-2.7, 10.01, 45.57], [-8.22, -5.9, 44.77], [-2.7, 10.01, 43.26], [-8.21, -5.9, 42.39], [-2.01, 0.86, 41.56], [-8.21, -5.88, 40.05], [-2.01, 0.88, 39.24], [-2.69, 10.01, 38.39], [-2.01, 0.88, 36.84], [-2.68, 10.03, 36.16], [-8.21, -5.87, 35.3], [-5.46, 2.06, 46.39], [-4.08, 0.46, 45.57], [-3.39, 2.45, 44.77], [-4.08, 0.46, 43.26], [-3.39, 2.45, 42.39], [-5.46, 2.05, 41.56], [-3.41, 2.46, 40.04], [-5.5, 2.05, 39.23], [-4.09, 0.46, 38.4], [-5.51, 2.03, 36.84], [-4.1, 0.45, 36.18], [-3.38, 2.43, 35.3], [-7.53, -3.91, 46.39], [-8.21, 5.24, 45.57], [-5.46, -3.51, 44.77], [-8.22, 5.23, 43.26], [-5.46, -3.52, 42.39], [-7.53, -3.91, 41.56], [-5.46, -3.51, 40.08], [-7.52, -3.86, 39.23], [-8.22, 5.25, 38.45], [-7.52, -3.85, 36.82], [-8.22, 5.27, 36.24], [-5.37, -3.6, 35.24], [-2.7, 4.44, 46.39], [-1.33, 2.85, 45.57], [-8.9, -2.32, 44.77], [-1.33, 2.85, 43.26], [-8.9, -2.32, 42.39], [-2.7, 4.44, 41.56], [-8.91, -2.3, 40.06], [-2.71, 4.46, 39.24], [-1.32, 2.88, 38.38], [-2.73, 4.46, 36.84], [-1.33, 2.91, 36.14], [-8.85, -2.39, 35.07], [-6.15, 5.64, 46.39], [-4.77, 4.04, 45.57], [-4.08, 6.03, 44.77], [-4.77, 4.04, 43.26], [-4.08, 6.03, 42.39], [-6.15, 5.63, 41.56], [-4.07, 6.04, 40.08], [-6.14, 5.64, 39.29], [-4.78, 4.04, 38.4], [-6.14, 5.64, 36.95], [-4.82, 4.02, 36.17], [-4.15, 5.9, 35.13]], "largest_force_eV_per_A": 0.026}, "run_times": ["structure search with the learned potential PET-MAD and D3 (248 atoms): 377 s on 16 vCPUs (AMD EPYC).", "r²SCAN+rVV10 potentials and edges of a bulk crystal in our DFT code (5 atoms): 8 s on 16 vCPUs (Intel Xeon).", "HSE06 band edges of a bulk crystal in our DFT code (5 atoms): 12 s on 16 vCPUs (Intel Xeon).", "r²SCAN+rVV10 relaxation of a slab in our DFT code, 3 runs (108 to 248 atoms): 112 to 3,024 s each on 16 vCPUs (Intel Xeon).", "r²SCAN+rVV10 single point of a slab in our DFT code (248 atoms): 546 s on 60 vCPUs (AMD EPYC).", "r²SCAN+rVV10 single point of a slab in our DFT code, 2 runs (108 to 140 atoms): 84 to 426 s each on 16 vCPUs (Intel Xeon)."]}